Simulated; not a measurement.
{"title": "Diffusion of Ge through Ta₄N₅, as an interstitial", "series": ["Ge in conducting nitrides, between the sites", "Guests in Ta₄N₅, between the sites"], "method": "Plane-wave PAW DFT in our DFT code, in a neutral periodic cell of the ideal crystal, of fixed size, at 0 K, with no zero-point energy or spin–orbit coupling. The learned potentials PET-MAD-S 1.6 and PET-OMat-S 1.0 proposed starting structures, and give none of the values. r²SCAN relaxed them with quicker settings: a 2×2×2 k-mesh, a smearing of 0.2 eV, coarser grids, larger cores for a host's late metals, and plane waves that fade out around 390 eV. r²SCAN's energies are single points at those structures, on a 5×5×5 mesh (interpolated from a coarser one) with that cutoff at 510 eV and a search for lower electronic and magnetic states, and are extrapolated from a smearing of 0.1 eV to none. PBEsol, RPBE and optB86b-vdW gave single points on the coarse mesh, with spin only where r²SCAN has moments and with those structures stretched to each one's own lattice, and take r²SCAN's correction for the mesh. Tantalum has 13 valence electrons.", "search": "As the barrier was high, each potential first led a narrow search of its own. Since a low form had been set aside, a wider search let a displaced atom go about 6.2 Å from the guest, in place of 4.7. That one is kept, and with the quicker settings its highest saddle lay 0.13 eV lower in r²SCAN. In it the potential found 49 forms and tried 221 paths between them. Over all the searches, r²SCAN made 69 relaxations, screened the saddles that could matter by single points, and made 30 climbing-image elastic bands, from bent starts. No saddle's vibrations were calculated. The search lets the guest push out a host atom that stays near, but adds no other defect to the ideal crystal. This is diffusion through the perfect lattice, while in a real film grain boundaries are often much faster.", "definitions": "The migration barrier is the highest saddle of the lowest path found on which the guest can travel without end, over the defect's lowest form. The highest saddle over the guest's own element is the solution energy plus the barrier. The guest comes from diamond-cubic Ge. A relaxation volume is by how much the defect would swell the crystal at a fixed shape (which the bulk modulus also assumes), and directions are on the conventional cell's three axes.", "known_errors": "Interstitials' barriers in compounds haven't been checked against measurements. In tests, a final mesh 1.6 times as dense moved 9 barriers by 0.01 eV on average (0.4% of their size, and 0.03 eV at most), and 21 vacancies' formation energies by 0.03 eV on average (1.4% of their size, and 0.13 eV at most). Cells of twice the size moved 14 barriers by 0.09 eV on average (3.0% of their size, and 0.39 eV at most), and 12 vacancies' formation energies by 0.07 eV on average (2.3% of their size, and 0.29 eV at most). VASP in our DFT code's place moved 7 barriers by 0.01 eV on average (0.3% of their size, and 0.02 eV at most), and 4 vacancies' formation energies by 0.01 eV on average (0.3% of their size, and 0.02 eV at most). The search can miss a lower path or form. Of 53 routes that a test searched again, twice as hard and with other potentials, 4 ended with a saddle or a resting form over 0.1 eV lower, and 2 with one that much higher, by up to 23% of the barrier. ", "host": {"name": "Ta₄N₅", "structure": "rock salt with ordered vacancies on a fifth of the metal sites", "space_group": "I4/m (87)", "r²SCAN lattice constants, Å": [6.864, 6.864, 4.267], "r²SCAN bulk modulus, GPa": 311, "supercell": "135 sites, at least 12.6 Å from their images", "formation energy, eV per atom": {"r²SCAN": -1.26, "PBEsol": -1.26, "RPBE": -0.89, "optB86b-vdW": -1.26}, "r²SCAN mean Bader charges, e": {"Ta": 2.19, "N": -1.75}, "r²SCAN chemical potentials, in eV from the pure elements'": {"Ta-rich": {"Ta": 0.0, "N": -2.27}, "N-rich (where Ta vacancies cost nothing)": {"Ta": -1.96, "N": -0.7}}}, "values": {"migration barrier, eV": {"r²SCAN": 3.61, "PBEsol": 3.99, "RPBE": 3.25, "optB86b-vdW": 3.64}, "solution energy, eV": {"r²SCAN": 5.03, "PBEsol": 4.3, "RPBE": 4.96, "optB86b-vdW": 4.52}, "highest saddle over the guest's own element, eV": {"r²SCAN": 8.64, "PBEsol": 8.29, "RPBE": 8.21, "optB86b-vdW": 8.16}, "directions": "That barrier is for travel along [0 0 1] or any equivalent.", "migration barrier in all three dimensions (an upper bound), eV": {"r²SCAN": 4.35, "PBEsol": 5.07, "RPBE": 4.23, "optB86b-vdW": 4.72}, "agreement": "r²SCAN, PBEsol, RPBE and optB86b-vdW put the migration barrier from 3.25 to 3.99 eV, a spread of 20% of r²SCAN's value."}, "rates": {"about": "Each is log₁₀ of a rate in s⁻¹, as ν exp(−E/kT) with that functional's energy. ν is 3.1 THz, the frequency in a sine-shaped well of the limiting hop's r²SCAN height, length and mass. That leaves out the entropy and the number of equivalent hops, which can add two or more decades, and an error of 0.1 eV is 0.75 decades at 400 °C.", "one interstitial's passages over the highest saddle": {"100 °C": {"r²SCAN": -36.2, "PBEsol": -41.4, "RPBE": -31.4, "optB86b-vdW": -36.6}, "400 °C": {"r²SCAN": -14.5, "PBEsol": -17.4, "RPBE": -11.9, "optB86b-vdW": -14.7}, "800 °C": {"r²SCAN": -4.4, "PBEsol": -6.3, "RPBE": -2.8, "optB86b-vdW": -4.6}}}, "the lowest form, in r²SCAN": {"form": "The guest lies off the sites, 2.13 Å from the nearest.", "guest's nearest atoms' distances, Å": {"N": [2.04, 2.04, 2.04, 2.04, 2.04, 2.04]}, "guest's Bader charge, e": 1.92, "guest's Bader volume, Å³": 7.3, "guest's moment, μB": 0.0, "relaxation volume, Å³": 7.1, "atoms around the guest (x y z from it, Å)": "N 1.95 -0.60 0.00; N 0.60 1.95 0.00; N -0.60 -1.95 0.00; N -1.95 0.60 0.00; N 0.00 0.00 -2.04; N 0.00 0.00 2.04; Ta -0.78 -2.00 -2.23; Ta 2.00 -0.78 -2.23; Ta 2.00 -0.78 2.23; Ta 0.78 2.00 -2.23; Ta 0.78 2.00 2.23; Ta -0.78 -2.00 2.23; Ta -2.00 0.78 -2.23; Ta -2.00 0.78 2.23; Ta 2.78 1.55 0.00; Ta 1.55 -2.78 0.00; Ta -1.55 2.78 0.00; Ta -2.78 -1.55 0.00"}, "the highest saddle, in r²SCAN": {"on a hop in which": "an atom of Ta moves 2.87 Å", "guest's nearest atoms' distances, Å": {"N": [1.99, 2.15, 2.15, 2.23, 2.37, 2.45]}, "guest's Bader charge, e": 1.3, "guest's Bader volume, Å³": 10.3, "guest's moment, μB": 0.0, "relaxation volume, Å³": 16.7, "atoms around the guest (x y z from it, Å)": "N -0.63 -1.88 0.22; N 2.09 -0.45 0.15; N 0.01 0.22 2.13; N -2.06 0.83 0.19; N -0.14 0.24 -2.35; N 0.64 2.36 0.15; Ta 2.02 -0.64 -2.14; Ta 1.53 -2.61 0.11; Ta -0.75 -1.77 2.37; Ta -2.75 -1.35 0.14; Ta 0.73 2.17 -2.07; Ta -2.14 1.25 -1.87; Ta 1.97 -0.57 2.36; Ta -1.98 0.98 2.30; Ta 2.79 1.75 0.12; Ta 0.76 2.25 2.35; Ta -1.51 3.00 0.17"}, "path": {"about": "Energies here are r²SCAN's with the quicker settings, over form A, which is the lowest with the final ones. These hops can be repeated without end, and each round advances the guest by 2.13 Å along [0 0 1] on average.", "forms": {"A": {"energy, eV": 0.0, "form": "The guest lies off the sites, 2.13 Å from the nearest."}, "B": {"energy, eV": 0.26, "form": "The guest is on a site of Ta, 0.16 Å from its centre. An atom of Ta (3.3 Å from the guest) lies off the sites, 2.18 Å from an atom of N."}, "C": {"energy, eV": 0.82, "form": "The guest lies off the sites, 2.0 Å from the nearest. Empty or shared site: Ta (2.8 Å from the guest). An atom of Ta (5.1 Å from the guest) lies off the sites, 2.15 Å from an atom of N."}, "D": {"energy, eV": 1.51, "form": "The guest lies off the sites, 2.04 Å from the nearest. Empty or shared sites: Ta (2.8 Å from the guest), Ta (5.1 Å from the guest). An atom of Ta (4.1 Å from the guest) lies off the sites, 1.97 Å from an atom of N. An atom of Ta (5.0 Å from the guest) lies off the sites, 2.05 Å from an atom of N."}, "E": {"energy, eV": 1.51, "form": "The guest is on a site of Ta, 0.04 Å from its centre. Empty or shared site: Ta (3.0 Å from the guest). An atom of Ta (3.1 Å from the guest) lies off the sites, 2.15 Å from an atom of N. An atom of Ta (3.1 Å from the guest) lies off the sites, 2.16 Å from an atom of N."}}, "hops": [{"from": "B", "to": "C", "in which": "the guest moves 2.75 Å", "top, eV": 2.36}, {"from": "C", "to": "D", "in which": "an atom of Ta moves 2.87 Å", "top, eV": 3.72}, {"from": "D", "to": "E", "in which": "the guest moves 2.83 Å", "top, eV": 3.12}, {"from": "E", "to": "E", "in which": "the guest moves 2.99 Å", "top, eV": 3.38}, {"from": "E", "to": "D", "in which": "the guest moves 2.83 Å", "top, eV": 3.12}, {"from": "D", "to": "C", "in which": "an atom of Ta moves 2.87 Å", "top, eV": 3.72}, {"from": "C", "to": "B", "in which": "the guest moves 2.75 Å", "top, eV": 2.36}]}, "run_times": ["r²SCAN relaxation of the perfect supercell, in our DFT code (135 atoms): 188 s on 16 vCPUs (AMD EPYC).", "r²SCAN single points at the full cutoff, on the fine mesh with a search for lower electronic states, and on the coarse mesh, in our DFT code (135 atoms): 647 s on 16 vCPUs (AMD EPYC).", "single points in PBEsol, RPBE, optB86b-vdW, in our DFT code (135 atoms): 196 s on 8 vCPUs (AMD EPYC).", "relaxations of a reference crystal or molecule in each functional, in our DFT code, 8 runs (1 to 9 atoms): 5 to 170 s each on 8 vCPUs (AMD EPYC).", "a search for forms and paths with the learned potential PET-MAD-S 1.6, which only proposes structures, 2 runs (136 atoms): 3,359 to 5,012 s each on 8 vCPUs (Intel Xeon).", "a stretch of the search for the lowest path, which is many r²SCAN relaxations and elastic bands, in our DFT code, 3 runs (136 atoms): 254 to 539 s each on one H100.", "a search for forms and paths with the learned potential PET-OMat-S 1.0, which only proposes structures (136 atoms): 6,356 s on 8 vCPUs (AMD EPYC).", "r²SCAN single points at the full cutoff, on the fine mesh with a search for lower electronic states, and on the coarse mesh, in our DFT code, 5 runs (136 atoms): 42 to 50 s each on one H100.", "single points in PBEsol, RPBE, optB86b-vdW, in our DFT code (136 atoms): 31 s on one H100."]}